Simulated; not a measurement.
{"series": "Adsorption of the radicals CH3, NH2, OH and F on InP(100)-(2×2), ending in P dimers with one H each", "what_changes": "the element", "about": "These values are gathered from the members' own records, and the series may have further members that aren't given here. A pair of members is compared in the methods that have both. The methods disagree on it if two put it in opposite orders, each by more than any stated margin, and it's otherwise too close to tell if one is within that margin. Signs are counted likewise. A percentage is null where the mean size is within the margin. Agreement between methods doesn't show that they're right.", "quantities": [{"quantity": "adsorption energy, in eV", "methods_and_checks": ["Plane-wave PAW DFT, with one adsorbate in a periodic slab's cell. A learned potential proposed the poses, r²SCAN+rVV10 relaxed the best, and the other functionals took its lowest structure, which they relaxed again on metals and left as it was elsewhere, so another form may be lower in them. Each value is for the lowest structure found in which the adsorbate stays whole, counted from the clean slab and the free adsorbate, and is negative for binding. A member that reacted in every start, or in effect in its lowest structure, is missing. Reactions weren't searched for and no barrier was calculated, so a member with no remark on a lower product may be only metastable too. Members can also differ in their cell, as each one's coverage shows, and unlike surfaces in their slab's thickness and in how fully they're ended."], "members": [{"member": "NH2", "note": "0.7 per nm²; N bonded to the surface's P at 1.69 Å; this state may have a partly filled band, so its energy may depend more than usual on the coverage; the search also met a lower product of a reaction, at -2.03 eV in r²SCAN+rVV10; its class is unchecked against measurements; its own record has a doubt", "r²SCAN+rVV10": -1.47, "rev-vdW-DF2": -1.86, "RPBE-D3": -1.51, "HSE06-D3": -1.45}, {"member": "OH", "note": "0.7 per nm²; O bonded to the surface's In at 2.20 Å, with 2 In–P bonds of the slab opened, reaching below the outermost atoms; its class is unchecked against measurements", "r²SCAN+rVV10": -2.44, "rev-vdW-DF2": -2.54, "RPBE-D3": -2.33, "HSE06-D3": -2.18, "ωB97M-V": -2.32}, {"member": "F", "note": "0.7 per nm²; F bonded to the surface's In at 2.18 Å, with 2 In–P bonds of the slab opened, reaching below the outermost atoms; its class is unchecked against measurements", "r²SCAN+rVV10": -3.41, "rev-vdW-DF2": -3.54, "RPBE-D3": -3.26, "HSE06-D3": -3.02, "ωB97M-V": -3.24}], "agreement": {"margin": 0.05, "all methods": {"on_each_member's_sign": {"agree": 3, "disagree": 0}, "on_each_pair's_order": {"agree": 3, "disagree": 0}}, "rev-vdW-DF2 against r²SCAN+rVV10": {"on_each_member's_sign": {"agree": 3, "disagree": 0}, "on_each_pair's_order": {"agree": 3, "disagree": 0}, "mean_difference": -0.207, "mean_absolute_difference_as_percent_of_the_mean_size": 8.5, "mean_absolute_difference_in_changes_between_members_as_percent_of_their_mean_size": 14.9}, "RPBE-D3 against r²SCAN+rVV10": {"on_each_member's_sign": {"agree": 3, "disagree": 0}, "on_each_pair's_order": {"agree": 3, "disagree": 0}, "mean_difference": 0.0733, "mean_absolute_difference_as_percent_of_the_mean_size": 4.1, "mean_absolute_difference_in_changes_between_members_as_percent_of_their_mean_size": 9.8}, "HSE06-D3 against r²SCAN+rVV10": {"on_each_member's_sign": {"agree": 3, "disagree": 0}, "on_each_pair's_order": {"agree": 3, "disagree": 0}, "mean_difference": 0.223, "mean_absolute_difference_as_percent_of_the_mean_size": 9.2, "mean_absolute_difference_in_changes_between_members_as_percent_of_their_mean_size": 19.1}, "ωB97M-V against r²SCAN+rVV10": {"on_each_member's_sign": {"agree": 2, "disagree": 0}, "on_each_pair's_order": {"agree": 1, "disagree": 0}, "mean_difference": 0.145, "mean_absolute_difference_as_percent_of_the_mean_size": 5.0, "mean_absolute_difference_in_changes_between_members_as_percent_of_their_mean_size": 5.2}}}]}